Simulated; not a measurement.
{"formula": "Ca2Pt12Ge7", "space_group": "P-3", "property": "Bader charges", "method": {"name": "r²SCAN, with Bader's analysis of the density", "program": "our DFT code", "known_error": "In our tests on over 100 crystals, our DFT code's and VASP's mean charges of an element differed by 0.01 e in the median, and by about 0.3 e at most, in perchlorates, where our DFT code's match a calculation with all the electrons."}, "notes": ["Sites are numbered by element in the order of the structure's list, and are given only where an element's atoms differ by 0.05 e or more.", "A Bader charge is not an oxidation state: in a salt it's usually smaller, and in an alloy it also counts how the atoms share the space.", "Our own script averages the atoms' charges, and gives any maximum of the density on a bond between two like atoms of a non-metal or metalloid to those atoms.", "Electrons between the atoms, as in an electride, count as an atom's unless the density has a maximum there.", "The values leave out spin–orbit coupling."], "values": {"mean_charges_e": {"Ca": 1.45, "Pt": -0.59, "Ge": 0.6}, "charges_of_unlike_sites_e": {"Pt1": -0.7, "Pt2": -0.48, "Ge1": 0.74, "Ge2": 0.57}, "mean_basin_volumes_Å3": {"Ca": 12.8, "Pt": 19.6, "Ge": 13.0}}, "structure": {"cell": {"a": 10.137, "c": 3.96}, "sites": [["Ca", "2d", "1/3", "2/3", 0.2557], ["Pt", "6g", 0.0664, 0.4475, 0.7523], ["Pt", "6g", 0.1115, 0.2594, 0.2647], ["Ge", "1a", 0, 0, 0], ["Ge", "6g", 0.12, 0.7121, 0.7571]], "relaxed_in": "r²SCAN", "starting_structure": "a guess, made by putting other elements into another crystal's structure, and relaxing or resizing it with learned potentials"}, "ground_state": {"method": "r²SCAN", "program": "our DFT code", "energy_above_hull_meV_per_atom": 4, "magnetic_order": "none"}, "run_times": {"this_property": ["Our DFT code, r²SCAN single point with Bader charges (21 atoms, 325 k-points): 47 s on 16 vCPUs (Intel Xeon)."]}}